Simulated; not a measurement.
{"property": "nucleation of a metal on a surface: a small cluster, flat against heaped", "metal": "Nb", "atoms": 6, "substrate": "monolayer 1T-HfS₂", "series": ["Nb clusters on monolayer 1T-HfS₂, by the number of atoms", "Clusters of 6 atoms on monolayer 1T-HfS₂, by the metal", "Clusters of 6 Nb atoms, by the substrate"], "slab": "It's one free-standing layer. Its cell has 48 atoms.", "method": "Plane-wave PAW DFT, with a dipole correction, a 2×2 k-mesh and 0.03 eV of Gaussian smearing, from which the energies are extrapolated to none. r²SCAN+rVV10 (cutoff 450 eV) chose the structures. PBEsol (420 eV) and rev-vdW-DF2 (420 eV) relaxed those again wherever they give a value, with no wider search. Each of these has its own lattice constant. HSE06+D3(BJ) (420 eV) gives single points on r²SCAN+rVV10's structures. In the DFT code each final energy had a search for lower electronic states with collinear spins, which doesn't try every magnetic order. There is no spin–orbit, zero-point or thermal term, and no vibrations were calculated. The free atom is in each method's lowest state, which needn't be the real atom's.", "search": "The learned potentials PET-MAD-S v1.6.0 and PET-OMat-S v1.0.0 (with D3) and a third one relaxed 490 random, grown and altered starts, and any that split or came within 4.3 Å of its periodic image was dropped. r²SCAN+rVV10 at 450 eV on a 1×1 k-mesh shifted off Γ began to relax 26 of their low structures, and went on with 9, of which 3 had the full settings. A potential also chose some of the relaxations' steps, but every structure here ends on DFT's own forces (at most 0.06 eV/Å, or 0.08 in the other relaxed methods).", "definitions": "A cluster is heaped if an atom sits on top of others, or stands over 1.2 Å above one and clearly further from the slab, so an upright one counts. Any other is called flat, and can be tilted, puckered or even three-dimensional. Either may be a saddle. One under which a bond of the slab has parted counts apart, as reacted. Reactions, alloying and defects weren't searched for. But for their difference, the energies are of the lower of flat and heaped, and a positive binding is a gain.", "known_errors": "This method missed our own marks against measurements. In r²SCAN+rVV10, dimers' binding on metals had a median error of 47% (0.09 eV; always guessing the measured median gives 34%), too strong in 6 of 14, with the right sign in 10 of 11 changes over 0.1 eV. Lone atoms' binding, nearly all on metals, had a median error of 26% (0.53 eV; always guessing the measured median gives 15%), too strong in 21 of 26, with the right sign in 48 of 62 changes over 0.1 eV. Whether the flat cluster of six is the lower gave the observed wetting in 50 of 59 pairs, and wrongly said 'wets' in 9 and 'does not wet' in 0, while guessing that metals alone are wetted gets 50. No nitride, silica or passivated face was among these. A search of twice the effort from another seed, on 25 random pairs of this sort, ended over 0.1 eV lower for 8 of 129 structures and as much higher for 1 (by at most 1.2 eV, or 11% of that one's binding against free atoms). It found 6 forms that the first hadn't, and missed 3. With a denser mesh (and a metal one layer thicker) or a wider sheet, the binding per atom of 12 clusters of four against free atoms moved by at most 0.09 eV (2%). Heaped less flat moved by at most 0.11 eV (10% of its mean size), but for one case whose new search missed the lowest heap, by 2.0 eV.", "doubts": ["Some of these results are doubtful; see the notes after them."], "energies_eV": {"heaped less flat, for the whole cluster (positive if flat is lower)": {"r²SCAN+rVV10": -1.13, "PBEsol": -0.67, "rev-vdW-DF2": -0.91, "HSE06+D3(BJ)": -0.78}, "binding per atom, against lone adatoms": {"r²SCAN+rVV10": 0.45, "PBEsol": 0.32, "rev-vdW-DF2": 0.42, "HSE06+D3(BJ)": 0.34}, "binding of the last atom, against a lone adatom": {"r²SCAN+rVV10": 0.91, "PBEsol": 0.62, "rev-vdW-DF2": 0.85}, "energy per atom over the bulk metal": {"r²SCAN+rVV10": 1.85, "PBEsol": 1.6, "rev-vdW-DF2": 1.7}, "binding per atom, against free atoms": {"r²SCAN+rVV10": 4.91, "PBEsol": 6.11, "rev-vdW-DF2": 5.65, "HSE06+D3(BJ)": 5.01}, "binding against two clusters, of 4 and 2 atoms": {"r²SCAN+rVV10": 1.44, "PBEsol": 1.24, "rev-vdW-DF2": 1.35, "HSE06+D3(BJ)": 1.19}}, "agreement_on_the_sign": {"heaped less flat, for the whole cluster (positive if flat is lower)": "all 4 methods agree", "binding per atom, against lone adatoms": "all 4 methods agree"}, "reacted_over_the_lowest_intact_in_r²SCAN+rVV10_eV": -1.74, "structures_in_r²SCAN+rVV10": {"surface_cell_ang": [[14.53, 0.0], [7.27, 12.59]], "flat": {"shape": "planar", "raised_atoms": 0, "distances_between_neighbours_ang": [2.5, 2.63, 2.65, 2.68, 2.7, 2.86, 3.14, 3.33, 3.34], "each_atom's_nearest_in_the_slab_ang": ["S 2.46, S 2.48, S 2.58", "S 2.38, S 2.50", "S 2.38, S 2.57", "S 2.37, S 2.43, S 2.50", "S 2.36, S 2.44, S 2.48", "S 2.39, S 2.50, S 2.52"], "heights_over_the_clean_slab's_highest_atom_but_H_ang": [1.16, 1.55, 1.65, 1.05, 0.98, 1.26], "largest_move_of_a_slab_atom_but_H_ang": 0.41, "bader_charge_e": 3.83, "atoms'_Hirshfeld_moments_muB": [0.3, 0.3, -0.2, 0.3, -0.1, 0.8], "moment_of_the_cell_muB": 2.0, "highest_filled_and_lowest_empty_level_on_the_mesh_from_the_vacuum_eV": [-4.08, -3.98], "binding_within_the_cluster_lifted_off_and_frozen_eV": 14.54, "binding_of_that_frozen_cluster_to_the_slab_eV": 13.79, "distance_to_its_periodic_image_ang": 7.9, "atoms_from_its_middle_ang": ["Nb -1.19 0.69 -0.11", "Nb 1.38 1.06 0.27", "Nb -0.13 -1.69 0.37", "Nb 0.47 3.56 -0.23", "Nb -2.86 -2.21 -0.29", "Nb 2.33 -1.42 -0.01"], "nearest_slab_atoms_ang": ["S -3.25 -0.07 -1.23", "S -1.57 2.87 -1.22", "S 0.70 -0.43 -1.46", "S 2.63 2.78 -1.05", "S -1.03 -3.61 -1.07", "S -4.85 -3.49 -1.06", "S 2.47 -3.51 -1.38", "S 0.58 5.91 -1.07", "S 4.25 -0.44 -1.32", "Hf -1.38 -1.38 -2.59", "Hf 0.55 1.88 -2.58", "Hf 2.53 -1.46 -3.10", "Hf -4.76 -1.44 -2.68", "Hf -2.98 -4.46 -2.56", "Hf -1.16 4.86 -2.73", "Hf 2.39 4.82 -2.56"]}, "heaped": {"shape": "three-dimensional", "raised_atoms": 2, "distances_between_neighbours_ang": [2.31, 2.37, 2.68, 2.78, 2.8, 2.85, 2.85, 2.9, 2.91, 2.91, 2.93, 2.93], "each_atom's_nearest_in_the_slab_ang": ["S 3.79", "S 4.09", "S 2.38, S 2.53, S 2.65", "S 2.36, S 2.64, S 2.64", "S 2.39, S 2.52, S 2.63", "S 2.38, S 2.38"], "heights_over_the_clean_slab's_highest_atom_but_H_ang": [3.28, 3.29, 1.14, 1.26, 1.13, 1.03], "largest_move_of_a_slab_atom_but_H_ang": 0.49, "bader_charge_e": 3.08, "atoms'_Hirshfeld_moments_muB": [0.0, 0.0, 0.0, 0.0, 0.0, 0.0], "moment_of_the_cell_muB": 0.0, "highest_filled_and_lowest_empty_level_on_the_mesh_from_the_vacuum_eV": [-4.01, -3.78], "binding_within_the_cluster_lifted_off_and_frozen_eV": 19.44, "binding_of_that_frozen_cluster_to_the_slab_eV": 10.02, "distance_to_its_periodic_image_ang": 10.5, "atoms_from_its_middle_ang": ["Nb -0.01 -1.24 1.43", "Nb 0.01 1.07 1.43", "Nb 1.45 0.07 -0.71", "Nb 0.00 -2.48 -0.59", "Nb -1.46 0.07 -0.73", "Nb 0.00 2.51 -0.83"], "nearest_slab_atoms_ang": ["S 0.01 -0.90 -2.34", "S -2.11 2.21 -1.88", "S 2.11 2.21 -1.88", "S -3.61 -0.96 -1.84", "S -1.79 -4.00 -1.79", "S 1.80 -4.00 -1.79", "S 3.61 -0.96 -1.85", "S 0.00 5.17 -1.64", "Hf 0.00 1.31 -3.44"]}, "reacted": {"shape": "three-dimensional", "distances_between_neighbours_ang": [2.54, 2.58, 2.6, 2.62, 2.69, 2.78, 2.89, 3.0, 3.04, 3.05], "each_atom's_nearest_in_the_slab_ang": ["S 2.63, S 2.71, Hf 2.99", "S 2.44, S 2.50", "S 2.48, S 2.49, S 2.71", "S 2.46, S 2.54, S 2.72", "S 2.39, S 2.56, S 2.59", "S 2.42, S 2.43, S 2.53, Hf 2.75"], "heights_over_the_clean_slab's_highest_atom_but_H_ang": [0.55, 2.67, 0.96, 0.58, 1.12, 1.32], "slab_bonds_parted": {"Hf–S": 6}, "largest_move_of_a_slab_atom_but_H_ang": 2.96, "bader_charge_e": 3.77, "atoms'_Hirshfeld_moments_muB": [0.0, 0.0, 0.0, 0.0, 0.0, 0.0], "moment_of_the_cell_muB": 0.0, "highest_filled_and_lowest_empty_level_on_the_mesh_from_the_vacuum_eV": [-4.34, -4.12], "distance_to_its_periodic_image_ang": 9.2, "atoms_from_its_middle_ang": ["Nb -0.46 -1.22 -0.65", "Nb -0.77 0.56 1.47", "Nb -0.09 2.31 -0.24", "Nb -2.37 1.11 -0.62", "Nb 1.78 -0.07 -0.08", "Nb 1.91 -2.69 0.12"], "nearest_slab_atoms_ang": ["S 2.11 1.95 -1.31", "S 0.62 -1.44 1.74", "S 2.08 -4.67 -1.27", "S -2.06 2.69 1.24", "S 3.83 -1.42 -0.92", "S -3.00 -1.14 -1.62", "S 0.23 4.82 -1.22", "S -4.88 1.70 -1.47", "Hf 1.99 -2.30 -2.60", "Hf 0.28 0.64 -2.87", "Hf -3.40 0.72 -3.45", "Hf -1.47 -2.40 -3.36", "S -1.46 -4.25 -1.48", "Hf 3.81 0.64 -2.59", "Hf -1.54 3.79 -2.83"]}}, "states_in_HSE06+D3(BJ)": {"flat": {"moment_of_the_cell_muB": 2.0, "highest_filled_and_lowest_empty_level_on_the_mesh_from_the_vacuum_eV": [-4.12, -3.74]}, "heaped": {"moment_of_the_cell_muB": 0.0, "highest_filled_and_lowest_empty_level_on_the_mesh_from_the_vacuum_eV": [-4.03, -3.6]}, "clean slab": {"band_edges_from_the_vacuum_on_a_3x3_mesh_through_Gamma_eV": [-7.02, -4.89]}, "D3's_part_of_heaped_less_flat_which_can_jump_with_coordination_eV": 0.43}, "lone_adatom": {"binding_against_the_free_atom_eV": {"r²SCAN+rVV10": 4.46, "PBEsol": 5.79, "rev-vdW-DF2": 5.22, "HSE06+D3(BJ)": 4.68}, "in_r²SCAN+rVV10": {"each_atom's_nearest_in_the_slab_ang": ["S 2.37, S 2.37, S 2.37"], "heights_over_the_clean_slab's_highest_atom_but_H_ang": [0.88], "largest_move_of_a_slab_atom_but_H_ang": 0.2, "bader_charge_e": 1.05, "atoms'_Hirshfeld_moments_muB": [0.6], "moment_of_the_cell_muB": 1.0, "highest_filled_and_lowest_empty_level_on_the_mesh_from_the_vacuum_eV": [-5.15, -4.93]}}, "free_atom's_unpaired_electrons": {"r²SCAN+rVV10": 5.0, "PBEsol": 5.0, "rev-vdW-DF2": 5.0, "HSE06+D3(BJ)": 5.0}, "bulk_metal_cohesive_energy_eV": {"r²SCAN+rVV10": 6.76, "PBEsol": 7.7, "rev-vdW-DF2": 7.34}, "clean_slab_in_r²SCAN+rVV10": {"band_edges_from_the_vacuum_on_a_3x3_mesh_through_Gamma_eV": [-6.71, -5.08]}, "other_runs": "Those of the lone adatom, the clean slab and the other references are in this pair's record of two atoms, and each smaller cluster's in its own.", "notes_on_the_results": {"doubts": ["With 3 Nb, a flat structure that was about 1.0 eV lower on the rough settings didn't keep that form as it was relaxed further. So the flat one that is left lies high, and the energies that would rest on it are left out.", "With 3, 4 and 6 Nb a reacted structure lies lower in r²SCAN+rVV10, so the intact ones that the energies use are only metastable.", "The program questioned the state or energy of the free atom in PBEsol (fractionally_occupied_shell) and the free atom in rev-vdW-DF2 (fractionally_occupied_shell)."]}, "run_times": ["relaxations with a learned potential, and not DFT, 5 runs (54 atoms): 2 to 17 s each on one shared H100.", "search for a cluster's structures on the learned potential PET-MAD-S v1.6.0 (54 atoms): 209 s on 8 vCPUs (Intel Xeon).", "search for a cluster's structures on the learned potential PET-OMat-S v1.0.0 (54 atoms): 175 s on 8 vCPUs (Intel Xeon).", "r²SCAN+rVV10 points of a first look at a cluster, in the DFT code, 13 runs (54 atoms): 15 to 27 s each on one H100.", "r²SCAN+rVV10 points of a first look at a cluster (first steps chosen on PET-MAD-S v1.6.0, corrected to them), in the DFT code, 6 runs (54 atoms): 23 to 36 s each on one H100.", "r²SCAN+rVV10 points of a first look at a cluster (first steps chosen on PET-OMat-S v1.0.0, corrected to them), in the DFT code, 7 runs (54 atoms): 23 to 33 s each on one H100.", "r²SCAN+rVV10 points that relax a cluster (first steps chosen on PET-OMat-S v1.0.0, corrected to them), in the DFT code, 4 runs (54 atoms): 23 to 49 s each on one H100.", "r²SCAN+rVV10 points that relax a cluster (first steps chosen on PET-MAD-S v1.6.0, corrected to them), in the DFT code, 3 runs (54 atoms): 22 to 31 s each on one H100.", "r²SCAN+rVV10 points that relax a cluster, in the DFT code, 2 runs (54 atoms): 18 to 28 s each on one H100.", "r²SCAN+rVV10 points that relax a cluster, with the search for lower states (first steps chosen on PET-OMat-S v1.0.0, corrected to them), in the DFT code, 2 runs (54 atoms): 37 to 40 s each on one H100.", "r²SCAN+rVV10 points that relax a cluster, with the search for lower states, in the DFT code (54 atoms): 33 s on one H100.", "PBEsol points that relax a cluster, with the search for lower states (first steps chosen on PET-OMat-S v1.0.0, corrected to them), in the DFT code (54 atoms): 27 s on one H100.", "rev-vdW-DF2 points that relax a cluster, with the search for lower states (first steps chosen on PET-OMat-S v1.0.0, corrected to them), in the DFT code (54 atoms): 50 s on one H100.", "HSE06+D3(BJ) single point of a cluster on its slab, with the search for lower states, in the DFT code, 2 runs (54 atoms): 57 to 103 s each on one H100.", "r²SCAN+rVV10 single points of a cluster lifted off its slab, with the search for lower states, in the DFT code, 2 runs (6 atoms): 22 to 23 s each on one H100.", "PBEsol points that relax a cluster, with the search for lower states, in the DFT code (54 atoms): 37 s on one H100.", "rev-vdW-DF2 points that relax a cluster, with the search for lower states, in the DFT code (54 atoms): 29 s on one H100."]}